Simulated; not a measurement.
{"series": "Adsorption of RuO4 on fluorinated crystalline oxides", "what_changes": "the oxide", "about": "These values are gathered from the members' own records, and the series may have further members that aren't given here. A pair of members is compared in the methods that have both. The methods disagree on it if two put it in opposite orders, each by more than any stated margin, and it's otherwise too close to tell if one is within that margin. Signs are counted likewise. A percentage is null where the mean size is within the margin. Agreement between methods doesn't show that they're right.", "quantities": [{"quantity": "adsorption energy, in eV", "methods_and_checks": ["Plane-wave PAW DFT, with one adsorbate in a periodic slab's cell. A learned potential proposed the poses, r²SCAN+rVV10 relaxed the best, and the other functionals took its lowest structure, which they relaxed again on metals and left as it was elsewhere, so another form may be lower in them. Each value is for the lowest structure found in which the adsorbate stays whole, counted from the clean slab and the free adsorbate, and is negative for binding. A member that reacted in every start, or in effect in its lowest structure, is missing. Reactions weren't searched for and no barrier was calculated, so a member with no remark on a lower product may be only metastable too. Members can also differ in their cell, as each one's coverage shows, and unlike surfaces in their slab's thickness and in how fully they're ended."], "members": [{"member": "fluorinated α-Al₂O₃(0001), with 15.3 bridging F per nm²", "note": "0.7 per nm²; no bond to the surface; its class is unchecked against measurements", "r²SCAN+rVV10": -0.32, "rev-vdW-DF2": -0.23, "RPBE-D3": -0.32, "HSE06-D3": -0.39, "ωB97M-V": -0.31}, {"member": "α-cristobalite SiO₂(101) with 4.9 F per nm²", "note": "0.6 per nm²; no bond to the surface; its class is unchecked against measurements", "r²SCAN+rVV10": -0.38, "rev-vdW-DF2": -0.26, "RPBE-D3": -0.35, "HSE06-D3": -0.39, "ωB97M-V": -0.36}, {"member": "fluorinated anatase TiO₂(101), with 5.2 terminal F and 5.2 bridging F per nm²", "note": "0.9 per nm²; no bond to the surface; its class is unchecked against measurements", "r²SCAN+rVV10": -0.35, "rev-vdW-DF2": -0.22, "RPBE-D3": -0.33, "HSE06-D3": -0.42, "ωB97M-V": -0.33}, {"member": "fluorinated wurtzite ZnO(10-10), with 11.9 F per nm²", "note": "0.7 per nm²; O bonded to the surface's Zn at 2.13 Å; counted from a metastable form of the clean slab; its class is unchecked against measurements", "r²SCAN+rVV10": -0.73, "rev-vdW-DF2": -0.22, "RPBE-D3": -0.29, "HSE06-D3": -0.32, "ωB97M-V": -0.39}, {"member": "fluorinated β-Ga₂O₃(010), with 2.9 terminal F and 8.7 bridging F per nm²", "note": "0.7 per nm²; O bonded to the surface's Ga at 2.01 Å; counted from a metastable form of the clean slab; its class is unchecked against measurements", "r²SCAN+rVV10": -1.19, "rev-vdW-DF2": -0.8, "RPBE-D3": -0.69, "HSE06-D3": -1.0, "ωB97M-V": -1.06}, {"member": "fluorinated bixbyite Y₂O₃(111), with 3.1 bridging F per nm²", "note": "0.5 per nm²; O bonded to the surface's Y at 2.46 Å; its class is unchecked against measurements", "r²SCAN+rVV10": -1.35, "rev-vdW-DF2": -1.05, "RPBE-D3": -0.71, "HSE06-D3": -1.08, "ωB97M-V": -1.02}, {"member": "fluorinated monoclinic ZrO₂(-111), with 18.0 F per nm²", "note": "0.8 per nm²; O bonded to the surface's Zr at 2.40 Å; counted from a metastable form of the clean slab; its class is unchecked against measurements", "r²SCAN+rVV10": -0.67, "rev-vdW-DF2": -0.42, "RPBE-D3": -0.35, "HSE06-D3": -0.7, "ωB97M-V": -0.67}, {"member": "fluorinated bixbyite In₂O₃(111), with 3.4 bridging F per nm²", "note": "0.6 per nm²; O bonded to the surface's In at 2.32 Å; its class is unchecked against measurements", "r²SCAN+rVV10": -1.03, "rev-vdW-DF2": -0.65, "RPBE-D3": -0.51, "HSE06-D3": -0.87, "ωB97M-V": -0.81}, {"member": "fluorinated rutile SnO₂(110), with 4.7 terminal F and 4.7 bridging F per nm²", "note": "0.8 per nm²; no bond to the surface; its class is unchecked against measurements", "r²SCAN+rVV10": -0.47, "rev-vdW-DF2": -0.29, "RPBE-D3": -0.34, "HSE06-D3": -0.48, "ωB97M-V": -0.44}, {"member": "fluorinated monoclinic HfO₂(-111), with 18.3 F per nm²", "note": "0.8 per nm²; O bonded to the surface's Hf at 2.33 Å, with 1 Hf–F bond of the slab opened; counted from a metastable form of the clean slab; its class is unchecked against measurements", "r²SCAN+rVV10": -0.7, "rev-vdW-DF2": -0.44, "RPBE-D3": -0.37, "HSE06-D3": -0.75, "ωB97M-V": -0.68}], "agreement": {"margin": 0.05, "all methods": {"on_each_member's_sign": {"agree": 10, "disagree": 0}, "on_each_pair's_order": {"agree": 23, "disagree": 5, "too_close_to_tell": 17}}, "rev-vdW-DF2 against r²SCAN+rVV10": {"on_each_member's_sign": {"agree": 10, "disagree": 0}, "on_each_pair's_order": {"agree": 34, "disagree": 2, "too_close_to_tell": 9}, "mean_difference": 0.261, "mean_absolute_difference_as_percent_of_the_mean_size": 36.3, "mean_absolute_difference_in_changes_between_members_as_percent_of_their_mean_size": 37.9}, "RPBE-D3 against r²SCAN+rVV10": {"on_each_member's_sign": {"agree": 10, "disagree": 0}, "on_each_pair's_order": {"agree": 23, "disagree": 2, "too_close_to_tell": 20}, "mean_difference": 0.293, "mean_absolute_difference_as_percent_of_the_mean_size": 40.8, "mean_absolute_difference_in_changes_between_members_as_percent_of_their_mean_size": 65.3}, "HSE06-D3 against r²SCAN+rVV10": {"on_each_member's_sign": {"agree": 10, "disagree": 0}, "on_each_pair's_order": {"agree": 35, "disagree": 5, "too_close_to_tell": 5}, "mean_difference": 0.079, "mean_absolute_difference_as_percent_of_the_mean_size": 17.7, "mean_absolute_difference_in_changes_between_members_as_percent_of_their_mean_size": 44.1}, "ωB97M-V against r²SCAN+rVV10": {"on_each_member's_sign": {"agree": 10, "disagree": 0}, "on_each_pair's_order": {"agree": 36, "disagree": 1, "too_close_to_tell": 8}, "mean_difference": 0.112, "mean_absolute_difference_as_percent_of_the_mean_size": 15.6, "mean_absolute_difference_in_changes_between_members_as_percent_of_their_mean_size": 34.6}}}]}